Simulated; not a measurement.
{"formula": "Ti3Se5", "space_group": "P-1", "property": "plasma frequency and Fermi velocity", "method": {"name": "r²SCAN", "program": "The DFT code and BoltzTraP2 26.3.1", "known_error": "In our tests on 28 metals, its plasma frequencies missed the measured ones by 13% in the median and were mostly too high, most of all in the magnets Fe and FeSn, at 1.7 and 2.6 times the measured."}, "notes": ["BoltzTraP2 interpolated the bands from 2458 irreducible k-points. The sums over the Fermi surface are at 300 K, without spin–orbit coupling. The plasma frequency is Drude's, unscreened. All electrons are taken to have one mean free path λ, which isn't calculated. Correlations that make electrons heavier are left out.", "These are the figures of the magnetic order that is given, and can change much with that order.", "The remaining notes are on the crystal's structure and ground state.", "Without a U, r²SCAN can turn an insulating sulfide or selenide with moments into a metal, as r²SCAN did GaV₄S₈ in our tests, though most such metals had no gap in HSE06 either."], "caution": "The crystal's structure or ground state is in some doubt; see the notes after the results.", "values": {"plasma_frequency_eV": 1.39, "rms_fermi_velocity_1e5_m_per_s": 1.89, "resistivity_times_mean_free_path_1e-16_ohm_m2": 51.5, "lowest_plasma_frequency_eV": 0.9, "highest_plasma_frequency_eV": 1.89, "resistivity_times_mean_free_path_along_best_axis_1e-16_ohm_m2": 30.8, "resistivity_times_mean_free_path_along_worst_axis_1e-16_ohm_m2": 102, "spin_polarisation_of_current_percent": 23}, "structure": {"cell": {"a": 6.26, "b": 7.045, "c": 8.654, "alpha": 106.42, "beta": 110.83, "gamma": 90.41}, "sites": [["Ti", "1a", 0, 0, 0], ["Ti", "1e", 0.5, 0.5, 0], ["Ti", "2i", 0.0929, 0.7116, 0.2025], ["Ti", "2i", 0.3187, 0.1078, 0.6038], ["Se", "2i", 0.0194, 0.9416, 0.6966], ["Se", "2i", 0.1864, 0.4451, 0.7012], ["Se", "2i", 0.2191, 0.3519, 0.107], ["Se", "2i", 0.3832, 0.852, 0.0951], ["Se", "2i", 0.4107, 0.7501, 0.4985]], "relaxed_in": "r²SCAN", "starting_structure": "a guess, made by putting other elements into another crystal's structure, and relaxing or resizing it with learned potentials"}, "ground_state": {"method": "r²SCAN", "program": "dft", "energy_above_hull_meV_per_atom": 6, "magnetic_order": "ferromagnetic", "kind_of_order_is_decided_in_this_method": false}, "notes_on_the_results": {"notes": ["The plasma frequency is 1.89 eV along a, 1.19 at 19° from [011] and 0.90 at 18° from [01−1], with a root mean square of 1.39.", "The resistivity times λ is 30.8 × 10⁻¹⁶ Ω m² along a, 62.6 at 19° from [111] and 102 at 19° from [01−1], with a harmonic mean of 51.5.", "The mean plasma frequency is 1.09 eV for the majority spin and 0.86 eV for the minority spin, which add in squares. In these sums the two spins have 0.29 and 0.16 states per eV and atom, with root-mean-square velocities of 1.84 and 1.97 × 10⁵ m/s. With one relaxation time, the current's spin polarisation is 23%, in favour of the majority spin.", "The remaining notes are on the crystal's structure and ground state.", "The magnetic order is undecided, since the lowest states are too close to rank with confidence. DFT often gives a metal weak moments that the real one lacks, so this one's may not be real."]}, "run_times": {"this_property": ["r²SCAN single point with band energies, 12 runs (16 atoms, 288 k-points, spin-polarised): from 85 s (bands at 122 k-points) to 2.8 min (bands at 492 k-points) on 16 vCPUs (AMD EPYC), summing to 27 min.", "BoltzTraP2, band interpolation and Boltzmann transport, 4 runs (16 atoms, 15 bands): from 5 s (122 irreducible k-points) to 31 s (2,458 irreducible k-points) on 4 vCPUs, summing to 48 s.", "Together these used 7.4 vCPU-hours."]}}